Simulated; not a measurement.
{"property": "nucleation of a metal on a surface: a small cluster, flat against heaped", "metal": "Pd", "atoms": 3, "substrate": "Ru(0001)", "series": ["Pd clusters on Ru(0001), by the number of atoms", "Clusters of 3 atoms on Ru(0001), by the metal", "Clusters of 3 Pd atoms, by the substrate"], "slab": "The slab was cut from the bulk crystal, and its lowest 32 atoms are held. Its cell has 64 atoms.", "method": "Plane-wave PAW DFT, with a dipole correction, a 3×3 k-mesh and 0.15 eV of Gaussian smearing, from which the energies are extrapolated to none. r²SCAN+rVV10 (cutoff 450 eV) chose the structures. RPBE (420 eV) and PBEsol (420 eV) relaxed those again wherever they give a value, with no wider search. Each of these has its own lattice constant, with r²SCAN+rVV10's c/a. In the DFT code each final energy had a search for lower electronic states with collinear spins, which doesn't try every magnetic order. There is no spin–orbit, zero-point or thermal term, and no vibrations were calculated. The free atom is in each method's lowest state, which needn't be the real atom's.", "search": "The learned potentials PET-MAD-S v1.6.0 and PET-OMat-S v1.0.0 (with D3) relaxed 200 random, grown and altered starts, and any that split or came within 4.3 Å of its periodic image was dropped. r²SCAN+rVV10 at 450 eV on a 2×2 k-mesh shifted off Γ began to relax 8 of their low structures, and went on with 2, of which 1 had the full settings. A potential also chose some of the relaxations' steps, but every structure here ends on DFT's own forces (at most 0.06 eV/Å, or 0.08 in the other relaxed methods).", "definitions": "A cluster is heaped if an atom sits on top of others, or stands over 1.2 Å above one and clearly further from the slab, so an upright one counts. Any other is called flat, and can be tilted, puckered or even three-dimensional. Either may be a saddle. One under which a bond of the slab has parted counts apart, as reacted. Reactions, alloying and defects weren't searched for. But for their difference, the energies are of the lower of flat and heaped, and a positive binding is a gain.", "known_errors": "This method missed our own marks against measurements. In r²SCAN+rVV10, dimers' binding on metals had a median error of 47% (0.09 eV; always guessing the measured median gives 34%), too strong in 6 of 14, with the right sign in 10 of 11 changes over 0.1 eV. Lone atoms' binding, nearly all on metals, had a median error of 26% (0.53 eV; always guessing the measured median gives 15%), too strong in 21 of 26, with the right sign in 48 of 62 changes over 0.1 eV. Whether the flat cluster of six is the lower gave the observed wetting in 50 of 59 pairs, and wrongly said 'wets' in 9 and 'does not wet' in 0, while guessing that metals alone are wetted gets 50. No nitride, silica or passivated face was among these. A search of twice the effort from another seed, on 25 random pairs of this sort, ended over 0.1 eV lower for 8 of 129 structures and as much higher for 1 (by at most 1.2 eV, or 11% of that one's binding against free atoms). It found 6 forms that the first hadn't, and missed 3. With a denser mesh (and a metal one layer thicker) or a wider sheet, the binding per atom of 12 clusters of four against free atoms moved by at most 0.09 eV (2%). Heaped less flat moved by at most 0.11 eV (10% of its mean size), but for one case whose new search missed the lowest heap, by 2.0 eV.", "doubts": ["Bulk Pd is magnetic in r²SCAN+rVV10 and RPBE, which the real metal isn't."], "energies_eV": {"binding per atom, against lone adatoms": {"r²SCAN+rVV10": 0.22, "RPBE": 0.13, "PBEsol": 0.24}, "binding of the last atom, against a lone adatom": {"r²SCAN+rVV10": 0.42, "RPBE": 0.26, "PBEsol": 0.46}, "energy per atom over the bulk metal": {"r²SCAN+rVV10": 0.12, "RPBE": -0.11, "PBEsol": 0.1}, "binding per atom, against free atoms": {"r²SCAN+rVV10": 4.32, "RPBE": 3.2, "PBEsol": 4.34}}, "agreement_on_the_sign": {"binding per atom, against lone adatoms": "all 3 methods agree"}, "forms_not_found": {"heaped": "The potentials' search gave no heaped structure, so DFT tried none."}, "structures_in_r²SCAN+rVV10": {"surface_cell_ang": [[10.79, 0.0], [5.39, 9.34]], "flat": {"shape": "planar", "raised_atoms": 0, "distances_between_neighbours_ang": [2.77, 2.77, 2.77], "each_atom's_nearest_in_the_slab_ang": ["Ru 2.60, Ru 2.62, Ru 2.62", "Ru 2.60, Ru 2.62, Ru 2.62", "Ru 2.60, Ru 2.62, Ru 2.62"], "heights_over_the_clean_slab's_highest_atom_but_H_ang": [2.09, 2.09, 2.09], "largest_move_of_a_slab_atom_but_H_ang": 0.05, "bader_charge_e": -0.44, "atoms'_Hirshfeld_moments_muB": [0.0, 0.0, 0.0], "moment_of_the_cell_muB": 0.0, "work_function_eV": 4.59, "binding_within_the_cluster_lifted_off_and_frozen_eV": 3.57, "binding_of_that_frozen_cluster_to_the_slab_eV": 9.4, "distance_to_its_periodic_image_ang": 8.0, "atoms_from_its_middle_ang": ["Pd 1.39 -0.80 0.00", "Pd 0.00 1.60 0.00", "Pd -1.39 -0.80 0.00"], "nearest_slab_atoms_ang": ["Ru -2.72 -1.57 -2.10", "Ru 0.00 3.14 -2.10", "Ru 2.72 -1.57 -2.10", "Ru 1.38 0.80 -2.07", "Ru 0.00 -1.60 -2.07", "Ru -1.38 0.80 -2.07"]}}, "lone_adatom": {"binding_against_the_free_atom_eV": {"r²SCAN+rVV10": 4.11, "RPBE": 3.07, "PBEsol": 4.11}, "in_r²SCAN+rVV10": {"each_atom's_nearest_in_the_slab_ang": ["Ru 2.58, Ru 2.58, Ru 2.58"], "heights_over_the_clean_slab's_highest_atom_but_H_ang": [2.03], "largest_move_of_a_slab_atom_but_H_ang": 0.05, "bader_charge_e": -0.16, "atoms'_Hirshfeld_moments_muB": [0.0], "moment_of_the_cell_muB": 0.0, "work_function_eV": 4.82}}, "free_atom's_unpaired_electrons": {"r²SCAN+rVV10": 0.0, "RPBE": 0.0, "PBEsol": 0.0}, "bulk_metal_cohesive_energy_eV": {"r²SCAN+rVV10": 4.44, "RPBE": 3.09, "PBEsol": 4.44}, "clean_slab_in_r²SCAN+rVV10": {"work_function_eV": 5.15}, "other_runs": "Those of the lone adatom, the clean slab and the other references are in this pair's record of two atoms, and each smaller cluster's in its own.", "run_times": ["search for a cluster's structures on the learned potential PET-MAD-S v1.6.0 (67 atoms): 299 s on 8 vCPUs (AMD EPYC).", "search for a cluster's structures on the learned potential PET-OMat-S v1.0.0 (67 atoms): 166 s on 8 vCPUs (AMD EPYC).", "r²SCAN+rVV10 points of a first look at a cluster (first steps chosen on PET-MAD-S v1.6.0, corrected to them), in the DFT code, 5 runs (67 atoms): 107 to 214 s each on 8 vCPUs (Intel Xeon).", "r²SCAN+rVV10 points of a first look at a cluster (first steps chosen on PET-OMat-S v1.0.0, corrected to them), in the DFT code, 3 runs (67 atoms): 71 to 75 s each on 8 vCPUs (AMD EPYC).", "r²SCAN+rVV10 points that relax a cluster, with the search for lower states (first steps chosen on PET-MAD-S v1.6.0, corrected to them), in the DFT code (67 atoms): 1,003 s on 16 vCPUs (Intel Xeon).", "RPBE points that relax a cluster, with the search for lower states (first steps chosen on PET-MAD-S v1.6.0, corrected to them), in the DFT code (67 atoms): 426 s on 16 vCPUs (Intel Xeon 6975P-C).", "PBEsol points that relax a cluster, with the search for lower states (first steps chosen on PET-MAD-S v1.6.0, corrected to them), in the DFT code (67 atoms): 476 s on 16 vCPUs (AMD EPYC 9755).", "r²SCAN+rVV10 single points of a cluster lifted off its slab, with the search for lower states, in the DFT code (3 atoms): 230 s on 8 vCPUs (AMD EPYC 9755)."]}